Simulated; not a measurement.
{"film": "amorphous In–Hf oxide (In:Hf = 5:1)", "defect": "one H in an oxygen vacancy", "series": "Single H atoms in oxygen vacancies in amorphous In–Hf oxide (In:Hf = 5:1), from site to site", "method": "Plane-wave PAW DFT in our DFT code, at the one k-point (¼, ¼, ¼) and at the film's own fixed lattice. r²SCAN found the structures, with the middle of a smooth cutoff at 330 eV in the searches and then at 540 eV. HSE06, DD-PBE0 and HISS are single points at those structures, at 510 eV. DD-PBE0 has 1/ε∞ = 0.243 of exact exchange, by the film's calculated ε∞, and HISS is a double range-separated hybrid. An even number of electrons was relaxed without spin, and then tested for a lower magnetic state in r²SCAN, but in the hybrids only at saddles with a narrow gap. \"HSE06, relaxed\" is no single point, but has each structure converged again in HSE06. At each charge DFT relaxed starting structures about the site, and for a full shell that stayed there a learned potential proposed more. The lowest form at the site was taken, which needn't be the lowest in the cell. Where hops were searched, it then settled, step by step, into any lower minimum that it reaches with its electrons kept, either over less than 0.2 eV or, if that minimum is no hop away, by a way no higher than its lowest hop. Values are for the settled form unless they say otherwise. Only forms with the H on metal were searched, and a hydroxyl beside trapped electrons may lie lower, as one did by 1.1 eV in r²SCAN in a cell of amorphous SnO₂. Further electrons count as the defect's if a metal within 4.2 Å of the H has a good share of them, so their trap may be a new bond beside it. Some starts at −1 moved metals, an O or the H by 1 to 3 Å to make room for one, and how fast such a form arises is unknown. The learned potential followed up only the first round of those starts, and only where that gave a new or lower form. A hop moves an O or H by over 1.5 Å to another site, or changes what an H is bonded to. It keeps any trapped electrons at every minimum and saddle on its way, and in r²SCAN has a barrier back of at least 0.15 eV. Its barrier is r²SCAN's highest saddle over the start, with no zero-point energy or correction for images. Where it has several, those within 0.1 eV of that one were tested too, and some lower ones, as where its prefactor is large. Its rate adds the waiting time over any of them that lengthens the wait by a quarter or more in some method. An untested one may still be the slowest. A rate is along that one way, and counts no time in any minimum but the start. A hop's end may fall further. A single hop may be undone, so these aren't the activation energies of diffusion. Climbing-image nudged elastic bands (NEBs) ran towards the likeliest neighbouring minima. A saddle was sought at each hump, and any that converged was relaxed down both sides, until saddles, or NEBs with no hump, joined the two ends, or a few rounds had run. The lowest hops found are given, with each sort of end in turn. Rates are from harmonic transition-state theory with quantum modes and no thermal expansion, times Skodje and Truhlar's tunnelling factor for a parabolic barrier. A prefactor is one saddle's rate divided by exp(−barrier/kT), so it includes the zero-point energy, which the barrier leaves out. Every method's rate has r²SCAN's prefactor, in which any other mode within 15 cm⁻¹ of zero counts as 15. The modes are the whole cell's, at the lower cutoff. Structures and charges are r²SCAN's. A metal counts as bonded to O and to H within 2.65 and 2.45 Å for In and 2.75 and 2.45 Å for Hf. A bond to O is broken or made if it passes that by 0.15 Å on both sides. Coordinates are in Å from the O, the vacant site, the H or the middle of two H.", "film's_making": "The film is modelled by 6 cubic and periodic cells of 155 atoms, with no surface and no hydrogen of their own. They're fully oxidised (In at +3, Hf at +4), so no cation dopes them, and they have no carriers. A learned potential cooled each from a melt, at 30 K/ps from 1,900 to 700 K, at no pressure. Its cations began mixed at random, and cells so small can't show whether they would separate. 5 more of this film's cells were dropped for beginning to crystallise. r²SCAN relaxed the cells to zero pressure, though a cube keeps a shear stress, mostly of 1 to 2 GPa, and aged them: it put a vacancy (neutral, and +2) or a proton at each O, or a hydride beside each metal atom, relaxed, undid that and relaxed again, and kept forms that were over 0.04 eV lower with no O–O or metal–metal bond. A wider search can still find lower ones. A sputtered or ALD film isn't made so, and its structure may differ.", "known_errors": "A random sample of defects was repeated, across some tens of amorphous oxides of In or Sn with various other cations. At the same structures, 55 r²SCAN barriers differed in VASP by 0.04 eV (root mean square; 5% of their mean). Against the RPA at the same structures, 227 barriers differed by 14% of their mean in r²SCAN, 8% in HSE06, 7% in DD-PBE0 and 18% in HISS (root mean squares). On average r²SCAN's were 7% lower, and HISS's 7% higher. The following tests are of the same methods in amorphous In–Ga–Zn oxides, and not in this film. At 34 sites r²SCAN's search was repeated with twice the effort and another seed. Of their 50 lowest barriers, 37 stayed within 0.05 eV. The rest moved by a median of 24%, and three several-fold, mostly as the defect began in another form. At the full cutoff and with opposite finite differences, 12 hops' r²SCAN prefactors moved by 0.08 of a decade (root mean square; 20%), but the harmonic approximation itself wasn't tested. Converged again in cells eight times as large, in r²SCAN at the lower cutoff, 61 barriers moved by 0.10 eV (root mean square; 12% of their mean), and most where the defect rearranges the film widely. Nine more had saddles whose filled level lay over r²SCAN's conduction edge or within 0.3 eV of it, and at least four of those ionised. Even with their electrons kept at the defect, the nine fell by 25% on average (17% in HSE06 at those structures), and two by over 75%.", "lab_check": "Nothing that this method gives for defects in this film has been checked against measurements. Against six measured amorphous oxides with Sn or Mg, HSE06's gaps were on average 31% too narrow, and HISS's and DD-PBE0's 12 and 15% off (root mean squares). What follows is of the same method in oxides of In, Ga and Zn alone. We found no measured barrier or rate that is known to be this defect's, so these values are unchecked. Models of films' anneals and transistors' drift that were built on like calculations have missed their tests against measurements.", "cell": {"atoms": "In50 Hf10 O95", "side_Å": 12.59, "film's_density_g/cm³": 7.47}, "site": "cell 5, site 150 (In3Hf), an O that was chosen at random, apart from its cell's others", "charges": [{"charge": "+1", "start": {"vacant_O_site_in_the_perfect_film": {"its_metals_(and_how_many_O_each_has)": "In at 2.14 Å (6 O), Hf at 2.16 Å (6 O), In at 2.21 Å (6 O), In at 2.23 Å (6 O)", "Bader_charge_e": -1.33, "electron's_potential_energy_over_the_mean_at_O_eV": -0.07}, "hydrogen_is": "H on metal", "hydrogen": [{"nearest_O_Å": 2.351, "its_metals": "In at 1.95 Å (5 O), Hf at 2.23 Å (5 O), In at 2.29 Å (5 O)", "Bader_charge_e": -0.55}]}, "search": "36 relaxations at neighbouring places, 16 NEBs and 19 saddles", "ionising": "It can give electrons to the conduction band, as it becomes a hydroxyl. In r²SCAN the lowest such way found has its top 1.47 eV over the start. That is only an upper bound, and has no rate, since the band lies well over its true edge at this k-point.", "hops": [{"hop": "H moves among the metals", "saddles_on_the_way": 1, "H_moves_Å": [3.79], "film's_change": {"furthest_move": "In by 0.78 Å", "move_over_0.5_Å": "1 In and 2 O", "bonds_broken": "2 In–O", "bonds_made": "1 In–O and 1 Hf–O"}, "saddle": {"its_unstable_mode_moves_most": "H", "hydrogen": [{"nearest_O_Å": 2.305, "its_metals": "In at 1.86 Å (4 O), In at 2.22 Å (5 O)", "Bader_charge_e": -0.42}], "atoms_within_3.5_Å_of_the_moving_H_xyz": "H 0.00 0.00 0.00; In -1.46 -0.72 0.89; In 1.12 1.33 1.39; O -1.38 0.32 -1.82; O -0.99 1.33 1.78; O 2.40 0.07 0.40; O 0.13 -1.73 1.88; O 1.41 -1.50 -1.59; In 1.62 -2.10 0.47; In -0.40 -1.36 -2.57; In -0.52 2.15 -2.23; O -3.24 0.39 0.15; O -1.51 -2.66 -1.20; In 2.88 0.15 -1.77; In -2.45 2.34 0.68", "imaginary_wavenumber_cm⁻¹": 113}, "end": {"hydrogen_is": "H on metal", "hydrogen": [{"nearest_O_Å": 2.379, "its_metals": "In at 1.76 Å (5 O), In at 2.21 Å (6 O)", "Bader_charge_e": -0.39}]}, "end_over_the_start_eV": {"r²SCAN": 1.06, "HSE06": 0.96, "DD-PBE0": 0.97, "HISS": 0.93}, "barrier_eV": {"r²SCAN": 1.36, "HSE06": 1.28, "DD-PBE0": 1.29, "HISS": 1.3}, "barrier's_range_across_methods": {"eV": 0.08, "percent_of_their_mean": 6}, "zero-point_change_eV": 0.02, "rates": {"100 °C": {"prefactor_THz": 1.5, "log10_of_the_rate_per_second": {"r²SCAN": -6.2, "HSE06": -5.1, "DD-PBE0": -5.2, "HISS": -5.4}, "range_in_decades": 1.0, "H's_rate_over_D's": 1.1}, "250 °C": {"prefactor_THz": 1.8, "log10_of_the_rate_per_second": {"r²SCAN": -0.9, "HSE06": -0.1, "DD-PBE0": -0.2, "HISS": -0.3}, "range_in_decades": 0.7, "H's_rate_over_D's": 1.1}, "400 °C": {"prefactor_THz": 1.9, "log10_of_the_rate_per_second": {"r²SCAN": 2.1, "HSE06": 2.7, "DD-PBE0": 2.6, "HISS": 2.5}, "range_in_decades": 0.6, "H's_rate_over_D's": 1.1}}}, {"hop": "from H on metal to a hydroxyl", "saddles_on_the_way": 1, "H_moves_Å": [2.33], "film's_change": {"furthest_move": "O by 1.23 Å", "move_over_0.5_Å": "5 O", "bonds_broken": "3 In–O", "bonds_made": "2 In–O"}, "saddle": {"its_unstable_mode_moves_most": "H", "hydrogen": [{"nearest_O_Å": 1.465, "its_metals": "In at 1.85 Å (3 O), In at 2.32 Å (5 O)", "Bader_charge_e": -0.09}], "atoms_within_3.5_Å_of_the_moving_H_xyz": "H 0.00 0.00 0.00; O -1.37 0.42 0.32; In 0.99 -1.18 -1.02; In -0.84 -0.77 2.03; O 0.46 2.77 0.10; Hf 2.16 1.78 0.48; O -1.65 -1.20 -2.05; O 2.35 1.11 -1.40; Hf -2.63 0.47 -1.36; O -0.68 1.20 2.70; In -1.40 2.53 1.20; O 0.22 -3.14 -0.43; O 0.73 -0.45 -3.11; In 0.86 1.72 -2.80; O 0.64 -2.10 2.64; O -1.80 -2.67 1.20; O 3.05 0.29 1.65", "imaginary_wavenumber_cm⁻¹": 980}, "end": {"hydrogen_is": "a hydroxyl", "hydrogen": [{"nearest_O_Å": 0.972, "next_O_Å": 1.98, "between_those_O_Å": 2.75, "nearest_O's_metals": "Hf at 2.15 Å (6 O), In at 2.25 Å (5 O), In at 2.49 Å (6 O)", "Bader_charge_e": 0.56}], "trapped_electrons": {"of_the_highest_filled_level": "In with 4 O has 28% (and gains 0.94 e), In with 5 O has 7% (and gains 0.19 e)", "closest_of_those_metals": "In–In at 3.22 Å, against 3.27 in the perfect film"}}, "end_over_the_start_eV": {"r²SCAN": 0.63, "HSE06": 0.44, "DD-PBE0": 0.45, "HISS": 0.53}, "barrier_eV": {"r²SCAN": 1.39, "HSE06": 1.37, "DD-PBE0": 1.38, "HISS": 1.52}, "barrier's_range_across_methods": {"eV": 0.15, "percent_of_their_mean": 11}, "zero-point_change_eV": -0.05, "rates": {"100 °C": {"prefactor_THz": 340.0, "log10_of_the_rate_per_second": {"r²SCAN": -4.2, "HSE06": -4.0, "DD-PBE0": -4.1, "HISS": -6.1}, "range_in_decades": 2.0, "H's_rate_over_D's": 2.3}, "250 °C": {"prefactor_THz": 200.0, "log10_of_the_rate_per_second": {"r²SCAN": 0.9, "HSE06": 1.1, "DD-PBE0": 1.0, "HISS": -0.4}, "range_in_decades": 1.4, "H's_rate_over_D's": 1.8}, "400 °C": {"prefactor_THz": 170.0, "log10_of_the_rate_per_second": {"r²SCAN": 3.8, "HSE06": 3.9, "DD-PBE0": 3.9, "HISS": 2.8}, "range_in_decades": 1.1, "H's_rate_over_D's": 1.6}}}, {"hop": "from H on metal to a hydroxyl", "saddles_on_the_way": 1, "H_moves_Å": [1.66], "film's_change": {"furthest_move": "In by 0.94 Å", "move_over_0.5_Å": "1 In and 2 O", "bonds_broken": "3 In–O and 1 Hf–O", "bonds_made": "1 In–O"}, "saddle": {"its_unstable_mode_moves_most": "H", "hydrogen": [{"nearest_O_Å": 1.329, "next_O_Å": 3.02, "between_those_O_Å": 3.76, "nearest_O's_metals": "Hf at 2.10 Å (5 O), In at 2.17 Å (5 O), In at 2.27 Å (5 O)", "its_metals": "In at 1.94 Å (4 O)", "Bader_charge_e": -0.02}], "atoms_within_3.5_Å_of_the_moving_H_xyz": "H 0.00 0.00 0.00; O 0.74 1.07 0.28; In -0.17 -1.72 0.89; Hf -0.32 2.51 -0.83; In -1.31 -0.50 -2.32; In 2.80 0.46 0.00; O 1.55 -2.59 0.06; O -0.51 1.57 -2.56; In 0.51 1.87 2.39; O -2.26 -1.64 1.55; O 2.59 -0.67 1.76; O -1.11 0.75 2.95; O 0.62 -1.10 -3.15; In -3.38 -0.33 0.41; O -3.11 0.41 -1.51", "imaginary_wavenumber_cm⁻¹": 1282}, "end": {"hydrogen_is": "a hydroxyl", "hydrogen": [{"nearest_O_Å": 1.01, "next_O_Å": 2.97, "between_those_O_Å": 2.92, "nearest_O's_metals": "Hf at 2.16 Å (5 O), In at 2.21 Å (5 O), In at 2.32 Å (5 O)", "Bader_charge_e": 0.44}], "trapped_electrons": {"of_the_highest_filled_level": "In with 4 O has 16% (and gains 0.71 e), In with 5 O has 8% (and gains 0.26 e)", "closest_of_those_metals": "In–In at 3.53 Å, against 3.78 in the perfect film"}}, "end_over_the_start_eV": {"r²SCAN": 1.22, "HSE06": 1.07, "DD-PBE0": 1.09, "HISS": 1.23}, "barrier_eV": {"r²SCAN": 1.48, "HSE06": 1.4, "DD-PBE0": 1.42, "HISS": 1.57}, "barrier's_range_across_methods": {"eV": 0.17, "percent_of_their_mean": 12}, "zero-point_change_eV": -0.01, "rates": {"100 °C": {"prefactor_THz": 5.6, "log10_of_the_rate_per_second": {"r²SCAN": -7.3, "HSE06": -6.2, "DD-PBE0": -6.5, "HISS": -8.5}, "range_in_decades": 2.3, "H's_rate_over_D's": 3.5}, "250 °C": {"prefactor_THz": 2.5, "log10_of_the_rate_per_second": {"r²SCAN": -1.9, "HSE06": -1.1, "DD-PBE0": -1.3, "HISS": -2.8}, "range_in_decades": 1.6, "H's_rate_over_D's": 2.1}, "400 °C": {"prefactor_THz": 1.8, "log10_of_the_rate_per_second": {"r²SCAN": 1.2, "HSE06": 1.7, "DD-PBE0": 1.6, "HISS": 0.5}, "range_in_decades": 1.3, "H's_rate_over_D's": 1.8}}}], "notes": ["At the start, relaxing in HSE06 led to another structure, with a move of 0.6 Å, so that has no value."]}], "note_on_the_runs": "A run of rough relaxations has up to four, with the time of all and the steps of the longest.", "run_times": ["rough r²SCAN relaxations of a search, in our DFT code, 9 runs (155 atoms): 565 to 2,401 s each on 4 vCPUs (AMD EPYC, Intel Xeon).", "rough r²SCAN bands, with their saddles and descents, in our DFT code, 16 runs (155 atoms): 207 to 3,793 s each on 4 vCPUs (AMD EPYC, Intel Xeon).", "r²SCAN saddle search and single point, in our DFT code, 4 runs (155 atoms): 255 to 978 s each on 8 vCPUs (AMD EPYC, Intel Xeon).", "single points in HSE06, DD-PBE0, HISS, with the search for lower states, in our DFT code, 2 runs (155 atoms): 711 to 1,192 s each on 16 vCPUs (AMD EPYC).", "HSE06 saddle search and single point, in our DFT code, 2 runs (155 atoms): 1,444 to 3,556 s each on 16 vCPUs (Intel Xeon).", "r²SCAN relaxation and single point, in our DFT code, 3 runs (155 atoms): 666 to 975 s each on 8 vCPUs (Intel Xeon).", "single points in HSE06, DD-PBE0, HISS, with the search for lower states, in our DFT code, 4 runs (155 atoms): 43 to 138 s each on one H100.", "HSE06 relaxation and single point, in our DFT code, 3 runs (155 atoms): 23 to 28 s each on one H100.", "the whole cell's rough r²SCAN force constants, by finite differences, in our DFT code, 4 runs (155 atoms): 170 to 194 s each on one H100.", "HSE06 saddle search and single point, in our DFT code (155 atoms): 31 s on one H100."]}